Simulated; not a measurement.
{"reaction": "RhCl(CO)2 + Si2H6 → Rh(SiH3)2Cl(CO)2", "what": "Oxidative addition in the gas: the metal inserts into the Si–SiH3 bond of Si2H6.", "about": "One reaction of two uncharged molecules in the gas. The first is a precursor for atomic layer or chemical vapour deposition, a fragment of one or the product of its earlier exchanges, and the other a co-reactant, etchant, by-product or radical that it may meet. Such reactions run where doses overlap, and are only analogues of those on a surface. The reaction was listed by rule, so the same pair may react faster in another way, and its molecules may never have been made. Each is taken as a monomer, though some, such as BH3 and many of Al's, dimerise. Formulas show which atoms are joined, and no multiple bonds.", "method": {"program": "PySCF 2.15.1, in Gaussian basis sets with density fitting. Elements beyond Kr have scalar-relativistic core potentials, and lighter ones no relativity.", "search": "The learned potential OrbMol-v2 searched each molecule's shapes, conformers and spins. It sought the path from random guesses with the bonds half made, and by drawing the free molecules together, and followed each saddle down on both sides. Isomers of one complex are taken to interconvert freely.", "structures": "The lowest few forms of each molecule and the lowest path's saddles were relaxed in ωB97X-D3(BJ), in def2-TZVP with def2-SVP on C and H. So were that path's intermediates, and the reactants' complex and the deepest one where the potential binds them by over 34 kJ/mol, in one whole spin. That functional also gave the harmonic vibrations (by finite differences), the dipoles, the Mayer bond orders and the Hirshfeld charges, whose free atoms are spherical, spin-restricted Hartree–Fock ones.", "energies": "Single points on those structures in def2-TZVPD, with no counterpoise correction. ωB97M-V is the main method, and each molecule has the spin that is lowest in it. Open shells are unrestricted, and so is a singlet saddle, pair's complex or molecule with a partly filled d shell, where ωB97X-D3(BJ) finds that lower. Those states were tested for stability only in that functional, from which the others start. The d⁰ molecules of Cr, Ru and Os were tested too, unless a doubt says otherwise, but are taken as open shells only where all four functionals prefer that by 8 kJ/mol or more, since exact exchange favours it. Other singlet molecules are restricted and untested. r²SCAN has no exact exchange, and usually puts barriers too low. Spin–orbit coupling is left out, but for the levels of free O, OH and halogen atoms, which are from separate first-order PBE0 runs in our DFT code.", "CCSD(T)": "On restricted Hartree–Fock orbitals with a frozen core, in def2-TZVPP, plus MP2's change on going to def2-QZVPP. It isn't extrapolated to a complete basis. Transition metals' outer s and p shells, and the d shells of Ga to Br and In to I, are correlated in these valence bases with no counterpoise correction, which overbinds their saddles and complexes (by up to 26 kJ/mol, or 39%, in a few tests in MP2).", "thermal_terms": "Ideal gases at 1 bar, of rigid rotors with unscaled harmonic vibrations, each in one conformer. The entropy of modes under about 100 cm⁻¹ is damped by Grimme's formula. All the methods share these terms.", "rates": "Transition-state theory from the free reactants over each saddle, with Eckart's tunnelling. That is in series with their meeting, as hard spheres 5 Å across, and with the products' parting, by detailed balance with such a meeting (or for a single product, with its falling apart at kT/h). They're forward rates, in the limit of high pressure, with any complex in a steady state. An error of 10 kJ/mol changes one eightfold at 300 °C. The shared entropies' error can be tenfold too, and isn't in the spread."}, "known_errors": ["Against measurements on small molecules, ωB97M-V missed three of our five marks. Its reaction enthalpies are off by 7 kJ/mol on average (8%) in 27 cases with no transition metal, which passed, and by 20 (24%) in 14 with one, which missed. Its 16 rates of abstraction are off threefold on average, which passed. Its 12 other rates are off twentyfold, and their changes between like cases by 106%, which missed. The worst are its only two of transition metals: Ti(NMe2)4 with NH3 is ten million times too slow, for no known reason, and Fe(CO)4 with H2, which changes spin, 20,000 times too fast. Its 20 activation energies are off by 7 kJ/mol (42%), which missed. In that order CCSD(T), which lacks that Ti case, is off by 6%, 16%, elevenfold, eightfold and 21%. Four more cases have no calculated rate. Nearly all the rates are of silanes and germanes, and none is of Mo, W, Ru, Rh or Ir, nor of an exchange between centres, a silylation, an addition to an oxo or a transfer of O.", "In 47 random cases with a rate, most of them small, a separate search from other random starts gave one over ten times higher in 1 (2%), by 300,000 times, and over ten times lower in 2.", "DFT refines only the potential's lowest saddle for a stage, unless that fails. "], "molecules": {"RhCl(CO)2": {"spin": "singlet", "charges_e": ["Rh +0.27"], "dipole_D": 3.4, "symmetry_number": 1}, "Si2H6": {"spin": "singlet", "reacting_bonds": ["Si–Si 2.33 Å, order 0.95"], "charges_e": ["Si +0.20"], "dipole_D": 0.0, "symmetry_number": 6}, "Rh(SiH3)2Cl(CO)2": {"spin": "singlet", "reacting_bonds": ["Rh–Si 2.33 Å, order 0.90"], "charges_e": ["Rh +0.18"], "dipole_D": 3.46, "symmetry_number": 2}}, "the_parted_bond_in_the_product": "Si–Si 2.83 Å, order 0.17", "reaction_enthalpy_at_298_K_kJ_mol": {"ωB97M-V": -130.9, "PW6B95-D3(BJ)": -119.2, "PBE0-D3(BJ)": -120.2, "r²SCAN-D4": -123.6, "CCSD(T)": -127.1, "range": "11.7 kJ/mol, 9% of their mean size", "signs": "agree"}, "of_which_zero_point_kJ_mol": 7.7, "reaction_entropy_at_298_K_J_mol_K": -173.4, "ωB97M-V_reaction_free_energy_at_1_bar_kJ_mol": {"100 °C": -65.5, "200 °C": -47.3, "300 °C": -29.2, "400 °C": -11.2}, "paths": [{"whole_spin": "singlet", "tries": 88, "path": "The lowest found. A lower one may exist.", "stages": [{"saddle_between": "the reactants' complex and the product, by descents in DFT", "imaginary_mode_cm-1": "222i", "enthalpy_over_the_free_reactants_at_298_K_kJ_mol": {"ωB97M-V": -74.0, "PW6B95-D3(BJ)": -75.2, "PBE0-D3(BJ)": -78.2, "r²SCAN-D4": -80.1, "CCSD(T)": -71.9, "range": "8.2 kJ/mol, 11% of their mean size", "signs": "agree"}, "of_which_zero_point_kJ_mol": 4.4, "entropy_at_298_K_J_mol_K": -172.9, "parting": ["Si–Si 2.44 Å, order 0.70"], "forming": ["Rh–Si 2.43 Å, order 0.46", "Rh–Si 2.59 Å, order 0.41"], "other_bonds_between_the_two": ["Rh–H 1.94 Å, order 0.24"], "charge_on_the_first_reactants_atoms_e": -0.01, "structure_Å": "Rh 0.00 0.00 0.00; C -1.39 -1.20 -0.52; O -2.24 -1.91 -0.77; C 0.01 0.88 -1.65; O 0.03 1.43 -2.65; Cl 0.01 -1.12 2.04; Si 1.65 1.41 1.07; H 1.93 0.19 0.16; H 2.33 2.55 0.41; H 2.17 1.13 2.42; Si -0.66 2.19 1.22; H -0.86 3.22 0.17; H -0.31 2.90 2.48; H -1.92 1.46 1.49"}], "lowest_complexes_found": [{"what": "the reactants' complex", "enthalpy_over_the_free_reactants_at_298_K_kJ_mol": {"ωB97M-V": -91.9, "PW6B95-D3(BJ)": -89.9, "PBE0-D3(BJ)": -92.2, "r²SCAN-D4": -89.5, "range": "2.7 kJ/mol, 3% of their mean size", "signs": "agree"}, "entropy_at_298_K_J_mol_K": -157.8, "parting": ["Si–Si 2.33 Å, order 0.90"], "forming": ["Rh–Si 2.50 Å, order 0.44", "Rh–Si 3.15 Å, order 0.09"], "other_bonds_between_the_two": ["Rh–H 1.70 Å, order 0.40"], "charge_on_the_first_reactants_atoms_e": -0.02}]}], "rates": {"°C": [100, 200, 300, 400], "log10_rate_constant_cm3_per_molecule_and_s": {"ωB97M-V": [-9.5, -9.4, -9.5, -9.7], "PW6B95-D3(BJ)": [-9.5, -9.4, -9.4, -9.6], "PBE0-D3(BJ)": [-9.5, -9.4, -9.4, -9.5], "r²SCAN-D4": [-9.5, -9.4, -9.4, -9.5], "CCSD(T)": [-9.5, -9.4, -9.5, -9.8], "range": [0.0, 0.0, 0.1, 0.3]}, "ωB97M-V_log10_chance_per_collision": [0.0, 0.0, -0.1, -0.3], "ωB97M-V_limited_at_300_°C_by": "the reactants' meeting, so this is only a ceiling, and the need to line up can make the real rate far lower", "ωB97M-V_tunnelling_factor_at_the_highest_saddle": [1.0, 1.0, 1.0, 1.0]}, "doubts": ["A single product has to lose its energy in collisions, so at a reactor's low pressure the rate can be far lower, or the product may fall apart in another way.", "Some of these results are doubtful; see the notes after them."], "notes_on_the_results": {"doubts": ["Its highest saddle lies below the free reactants in electronic energy, where transition-state theory overstates the rate. No barrier was sought on the way into the complex before it."]}, "run_times": ["search over shapes, conformers and spins, with the learned potential OrbMol-v2, 3 runs (6 to 14 atoms): 16 to 52 s each on 4 vCPUs (AMD EPYC, Intel Xeon).", "ωB97X-D3(BJ) relaxations and vibrations, and single points in four functionals, in PySCF, 2 runs (6 to 14 atoms): 946 to 1,873 s each on 16 vCPUs (AMD EPYC).", "ωB97X-D3(BJ) relaxations and vibrations, and single points in four functionals, in PySCF (8 atoms): 60 s on 4 vCPUs (AMD EPYC).", "ωB97X-D3(BJ) relaxations and vibrations, and single points in four functionals, in PySCF (14 atoms): 1,773 s on 8 vCPUs (AMD EPYC).", "search for a reaction's path, with the learned potential OrbMol-v2 (14 atoms): 546 s on 16 vCPUs (AMD EPYC).", "ωB97X-D3(BJ) saddle search and vibrations, and single points in four functionals, in PySCF (14 atoms): 2,708 s on 8 vCPUs (AMD EPYC).", "ωB97X-D3(BJ) relaxation of a complex, its vibrations, and single points in four functionals, in PySCF (14 atoms): 1,646 s on 8 vCPUs (AMD EPYC).", "CCSD(T) in a triple-zeta basis, and MP2 in that and a quadruple-zeta one, in PySCF, 2 runs (14 atoms): 3,030 to 3,682 s each on 32 vCPUs (AMD EPYC).", "CCSD(T) in a triple-zeta basis, and MP2 in that and a quadruple-zeta one, in PySCF (6 atoms): 564 s on 8 vCPUs (AMD EPYC).", "CCSD(T) in a triple-zeta basis, and MP2 in that and a quadruple-zeta one, in PySCF (8 atoms): 59 s on 4 vCPUs (AMD EPYC)."]}